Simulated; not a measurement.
{"series": "Adsorption of EtOH on bare HfO₂, beyond DFT", "what_changes": "its form and face", "about": "These values are gathered from the members' own records, and the series may have further members that aren't given here. A pair of members is compared in the methods that have both. The methods disagree on it if two put it in opposite orders, each by more than any stated margin, and it's otherwise too close to tell if one is within that margin. Signs are counted likewise. A percentage is null where the mean size is within the margin. Agreement between methods doesn't show that they're right.", "quantities": [{"quantity": "adsorption energy, in eV", "methods_and_checks": ["Plane-wave PAW DFT, with one adsorbate in a periodic slab's cell. A learned potential proposed the poses, r²SCAN+rVV10 relaxed the best, and the other functionals took its lowest structure, which they relaxed again on metals and left as it was elsewhere, so another form may be lower in them. Each value is for the lowest structure found in which the adsorbate stays whole, counted from the clean slab and the free adsorbate, and is negative for binding. A member that reacted in every start, or in effect in its lowest structure, is missing. Reactions weren't searched for and no barrier was calculated, so a member with no remark on a lower product may be only metastable too. Members can also differ in their cell, as each one's coverage shows, and unlike surfaces in their slab's thickness and in how fully they're ended. The methods beyond DFT are single points on r²SCAN+rVV10's structures. The RPA takes the whole slab and PBEsol's orbitals, and rSE adds renormalised single excitations. A CCSD(T)-corrected value is RPA+rSE's on the slab, or failing that r²SCAN+rVV10's, plus CCSD(T)'s difference from it on a capped cluster."], "members": [{"member": "bare monoclinic HfO₂(-111)", "note": "0.8 per nm²; O bonded to the surface's Hf at 2.21 Å, hydrogen-bonded; in RPA+rSE its class is unchecked against measurements", "RPA+rSE": -1.58, "RPA": -1.39, "r²SCAN+rVV10": -1.62, "rev-vdW-DF2": -1.42, "RPBE-D3": -1.26, "HSE06-D3": -1.58, "ωB97M-V": -1.61}, {"member": "bare monoclinic HfO₂(001)", "note": "0.9 per nm²; O bonded to the surface's Hf at 2.32 Å, hydrogen-bonded; counted from a metastable form of the clean slab; the search also met a lower product of a reaction, at -2.78 eV in r²SCAN+rVV10; in RPA+rSE its class is unchecked against measurements", "RPA+rSE": -1.9, "RPA": -1.7, "r²SCAN+rVV10": -1.87, "rev-vdW-DF2": -1.62, "RPBE-D3": -1.35, "HSE06-D3": -1.77, "ωB97M-V": -1.88}], "agreement": {"margin": 0.05, "all methods": {"on_each_member's_sign": {"agree": 2, "disagree": 0}, "on_each_pair's_order": {"agree": 1, "disagree": 0}}, "RPA against RPA+rSE": {"on_each_member's_sign": {"agree": 2, "disagree": 0}, "on_each_pair's_order": {"agree": 1, "disagree": 0}, "mean_difference": 0.195, "mean_absolute_difference_as_percent_of_the_mean_size": 11.2, "mean_absolute_difference_in_changes_between_members_as_percent_of_their_mean_size": 3.1}, "r²SCAN+rVV10 against RPA+rSE": {"on_each_member's_sign": {"agree": 2, "disagree": 0}, "on_each_pair's_order": {"agree": 1, "disagree": 0}, "mean_difference": -0.005, "mean_absolute_difference_as_percent_of_the_mean_size": 2.0, "mean_absolute_difference_in_changes_between_members_as_percent_of_their_mean_size": 21.9}, "rev-vdW-DF2 against RPA+rSE": {"on_each_member's_sign": {"agree": 2, "disagree": 0}, "on_each_pair's_order": {"agree": 1, "disagree": 0}, "mean_difference": 0.22, "mean_absolute_difference_as_percent_of_the_mean_size": 12.6, "mean_absolute_difference_in_changes_between_members_as_percent_of_their_mean_size": 37.5}, "RPBE-D3 against RPA+rSE": {"on_each_member's_sign": {"agree": 2, "disagree": 0}, "on_each_pair's_order": {"agree": 1, "disagree": 0}, "mean_difference": 0.435, "mean_absolute_difference_as_percent_of_the_mean_size": 25.0, "mean_absolute_difference_in_changes_between_members_as_percent_of_their_mean_size": 71.9}, "HSE06-D3 against RPA+rSE": {"on_each_member's_sign": {"agree": 2, "disagree": 0}, "on_each_pair's_order": {"agree": 1, "disagree": 0}, "mean_difference": 0.065, "mean_absolute_difference_as_percent_of_the_mean_size": 3.7, "mean_absolute_difference_in_changes_between_members_as_percent_of_their_mean_size": 40.6}, "ωB97M-V against RPA+rSE": {"on_each_member's_sign": {"agree": 2, "disagree": 0}, "on_each_pair's_order": {"agree": 1, "disagree": 0}, "mean_difference": -0.005, "mean_absolute_difference_as_percent_of_the_mean_size": 1.4, "mean_absolute_difference_in_changes_between_members_as_percent_of_their_mean_size": 15.6}}}]}